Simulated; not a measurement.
{"formula": "CmPSe4", "space_group": "P-1", "property": "Bader charges", "method": {"name": "r²SCAN+rVV10, with Bader's analysis of the density", "program": "our DFT code", "known_error": "In our tests on over 100 crystals, our DFT code's and VASP's mean charges of an element differed by 0.01 e in the median, and by about 0.3 e at most, in perchlorates, where our DFT code's match a calculation with all the electrons."}, "notes": ["Sites are numbered by element in the order of the structure's list, and are given only where an element's atoms differ by 0.05 e or more.", "A Bader charge is not an oxidation state: in a salt it's usually smaller, and in an alloy it also counts how the atoms share the space.", "Our own script averages the atoms' charges, and gives any maximum of the density on a bond between two like atoms of a non-metal or metalloid to those atoms.", "The values leave out spin–orbit coupling.", "The remaining notes are on the crystal's structure and ground state.", "Nearly all the compounds of Cm from which the hull is built are copies of like elements' compounds, so a missing competing phase is likelier than usual.", "The gap in r²SCAN+rVV10 is typically 20 to 30% too narrow, by our tests.", "r²SCAN+rVV10 can choose the wrong magnetic order, or give one to a crystal that really has none."], "values": {"mean_charges_e": {"Cm": 1.78, "P": 0.51, "Se": -0.57}, "charges_of_unlike_sites_e": {"Se1": -0.6, "Se2": -0.62, "Se3": -0.47, "Se4": -0.61}, "mean_basin_volumes_Å3": {"Cm": 20.6, "P": 14.6, "Se": 32.5}}, "structure": {"cell": {"a": 6.857, "b": 6.722, "c": 7.219, "alpha": 87.32, "beta": 86.64, "gamma": 84.91}, "sites": [["Cm", "2i", 0.2166, 0.2085, 0.0642], ["P", "2i", 0.2411, 0.6985, 0.2085], ["Se", "2i", 0.0216, 0.0911, 0.7333], ["Se", "2i", 0.2364, 0.6263, 0.9097], ["Se", "2i", 0.2561, 0.4339, 0.3906], ["Se", "2i", 0.4828, 0.8898, 0.2487]], "relaxed_in": "r²SCAN+rVV10", "starting_structure": "a guess, made by putting other elements into another crystal's structure, with its cell estimated from like compounds, by learned potentials and a fit to DFT's volumes"}, "ground_state": {"method": "r²SCAN+rVV10", "program": "our DFT code", "energy_above_hull_meV_per_atom": 0, "magnetic_order": "antiferromagnetic"}, "run_times": {"this_property": ["Our DFT code, r²SCAN+rVV10 single point with Bader charges (12 atoms, 128 k-points, spin-polarised): 4.1 min on 16 vCPUs (Intel Xeon)."]}}